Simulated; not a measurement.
{"material": "P6₃/mmc MoSe₂(0001) on P2/c LuTaO₄(010)", "family": "junctions of semiconductors and insulators", "design": {"substrate": "LuTaO4", "film": "MoSe2", "fit": 1}, "method": "One abrupt interface between two stoichiometric slabs in vacuum, at 0 K, with the film strained to the substrate. Indices are on the axes of each space group's standard setting. Each crystal was relaxed beforehand in r²SCAN+rVV10 in VASP. The learned potential PET-MAD ranked its faces and endings, and with D3 chose the arrangement, and but for magnetic metals and some other magnets set the film's thinning and inner displacements and each slab's far face, which DFT holds as they are. r²SCAN+rVV10 in our DFT code (PAW, 480 eV, dipole correction) relaxed up to 6 Å on each side of the interface, and the same atoms of each slab alone, for up to three pairs of endings. The values are those of the pair with the highest work of separation less the cost of its two cuts, which is the potential's less what the bare slabs gain in DFT. Band edges are those of the unstrained bulk crystals in HSE06, plus any spin–orbit shift from r²SCAN in VASP, lined up by the atoms' potentials in each slab's middle, and followed to the interface along any field there.", "check_against_measurements": {"summary": "The valence offsets were compared with published measurements on 103 pairs, whatever face was measured, and the conduction offsets on 40, many of them derived from measured gaps. They were 0.91 and 0.93 eV off (root mean square). Half of the valence offsets were within 0.38 eV, but 19 missed by over 1 eV, and the worst by 3.9 eV. Sorted afterwards, those with a face that is said to be made neutral by a partly filled plane, or with a warning of a field, did no better than predicting no change, and those with a gap of over 6 eV were about 1.2 eV off. The work and the dipole are unchecked. About a fifth of the library was added after this comparison: most of its magnets, ordered alloys and semimetals, every crystal of over 24 atoms, and those with Pr, Nd or a noble gas.", "properties": {"valence offset": {"bar": "missed, with a mean error in a change of 0.92 eV, against a bar of 0.35 and 1.76 for predicting no change", "least_change_taken_as_resolved": "0.95 eV"}, "conduction offset": {"bar": "missed, with a mean error in a change of 0.70 eV, against a bar of 0.35 and 1.42 for predicting no change", "least_change_taken_as_resolved": "0.95 eV"}}}, "known_limit": "Where our DFT code holds a lanthanide's 4f shell in the core, it uses pslibrary's PAW files with an added f projector. That projector was set by agreement with VASP, so a repeat in VASP isn't wholly independent.", "warnings": ["The 4f electrons of Lu are held in the core, as for a trivalent atom, by pslibrary's PAW files with an added f projector that was set by agreement with VASP.", "Nothing tests how far the two crystals would react in time, or whether this interface could be grown. Other faces, endings or oxygen contents can give very different values."], "substrate": {"formula": "LuTaO4", "space_group": "P2/c", "lattice_lengths_A": [5.021, 5.373, 5.188], "face": "(010)", "cells_in_the_ending": 1, "outer_planes_before_relaxing": "O₂, Lu at 0.8 Å, Ta at 1.2 Å, O₂ at 1.9 Å", "on_the_relaxed_bare_face": "each element's outermost atom lies at a depth of 0.0 Å for O, 1.0 Å for Lu and 1.1 Å for Ta", "hse06_gap_eV": 5.71, "r2scan_rvv10_gap_without_spin_orbit_coupling_eV": 4.63, "spin_orbit_coupling_included": true, "bare_ionisation_energy_eV": 8.83, "bare_electron_affinity_eV": 3.12}, "film": {"formula": "MoSe2", "space_group": "P6_3/mmc", "lattice_lengths_A": [3.31, 3.31, 13.126], "face": "(0001)", "cells_in_the_ending": 1, "outer_planes_before_relaxing": "Se, Mo at 1.7 Å", "on_the_relaxed_bare_face": "each element's outermost atom lies at a depth of 0.0 Å for Se and 1.6 Å for Mo", "note": "The lattice lengths are the unstrained crystal's, and the bare levels the strained film's.", "hse06_gap_eV": 1.4, "r2scan_rvv10_gap_without_spin_orbit_coupling_eV": 1.0, "spin_orbit_coupling_included": true, "bare_ionisation_energy_eV": 5.44, "bare_electron_affinity_eV": 4.04}, "fit": "8 cells of MoSe₂(0001) on 3 of LuTaO₄(010), with [11-20] along [101], in 77.7 Å² and 240 atoms; the film is strained by +3.9% and −1.5% in the plane and −0.4% along its normal", "values": {"valence_offset_eV": 3.43, "conduction_offset_eV": -0.88, "work_of_separation_J_per_m2": 0.29, "shortest_distance_across_A": 3.11, "interface_dipole_eV": 0.04, "alignment": "straddling (type I), with the lower conduction edge in MoSe₂ and the higher valence edge in MoSe₂"}, "standard_errors": {}, "definitions": {"valence_offset_eV": "The film's valence edge less the substrate's.", "conduction_offset_eV": "The film's conduction edge less the substrate's.", "work_of_separation_J_per_m2": "The energy to part the interface into two relaxed slabs, with the film still strained.", "shortest_distance_across_A": "The shortest distance between an atom of the substrate and one of the film.", "interface_dipole_eV": "How far joining raises the film's levels against the substrate's, from where a common vacuum level puts them."}, "search": ["the learned potential PET-MAD, with D3's dispersion, relaxed 32 placings, and has a work of separation of 0.38 J/m² for this one", "LuTaO₄ ends, before relaxing and in one cell of its face, in O₂, Lu at 0.8 Å, Ta at 1.2 Å, O₂ at 1.9 Å", "MoSe₂ ends, before relaxing and in one cell of its face, in Se, Mo at 1.7 Å"], "other_endings": [], "bonding": "shortest distance across 3.11 Å (Se–O, the film's atom first); contacts within 1.17 times their covalent radii and 0.7 Å of both atoms' shortest: none", "structure": {"cell_A": [[-4.493, 5.161, 0.0], [-10.57, -5.161, 0.0], [0.0, 0.0, 60.48]], "symbols": "O O Lu Ta O O O O Ta Lu O O O O Lu Ta O O O O Ta Lu O O O O Lu Ta O O O O Ta Lu O O O O Lu Ta O O O O Ta Lu O O O O Lu Ta O O O O Ta Lu O O O O Lu Ta O O O O Ta Lu O O O O Lu Ta O O O O Ta Lu O O O O Lu Ta O O O O Ta Lu O O O O Lu Ta O O O O Ta Lu O O O O Lu Ta O O O O Ta Lu O O O O Lu Ta O O O O Ta Lu O O O O Lu Ta O O O O Ta Lu O O Se Mo Se Se Mo Se Se Mo Se Se Mo Se Se Mo Se Se Mo Se Se Mo Se Se Mo Se Se Mo Se Se Mo Se Se Mo Se Se Mo Se Se Mo Se Se Mo Se Se Mo Se Se Mo Se Se Mo Se Se Mo Se Se Mo Se Se Mo Se Se Mo Se Se Mo Se Se Mo Se Se Mo Se Se Mo Se Se Mo Se Se Mo Se Se Mo Se Se Mo Se Se Mo Se Se Mo Se Se Mo Se", "substrate_atoms": 144, "positions_from_the_learned_potential_A": [[-8.39, 2.39, 6.95], [-6.41, 0.19, 6.95], [-5.16, -1.29, 7.91], [-7.4, 1.29, 8.04], [-3.71, 0.05, 8.8], [-6.07, 2.53, 8.8], [-6.36, -0.03, 9.61], [-8.44, 2.61, 9.61], [-7.14, 3.87, 10.3], [-4.89, 1.29, 10.66], [-5.97, 3.03, 11.49], [-3.81, -0.46, 11.48], [-8.59, 2.11, 12.37], [-6.21, 0.47, 12.37], [-5.15, -1.29, 13.18], [-7.4, 1.29, 13.56], [-3.69, -0.0, 14.27], [-6.09, 2.58, 14.27], [-6.35, 0.0, 14.99], [-8.45, 2.58, 14.99], [-2.64, -1.29, 15.7], [-4.89, 1.29, 16.08], [-5.94, 3.05, 16.89], [-3.83, -0.47, 16.89], [-8.59, 2.11, 17.75], [-6.21, 0.47, 17.75], [-5.15, -1.29, 18.56], [-7.4, 1.29, 18.93], [-3.69, -0.0, 19.65], [-6.09, 2.58, 19.65], [-6.35, 0.0, 20.36], [-8.45, 2.58, 20.36], [-2.64, -1.29, 21.07], [-4.89, 1.29, 21.45], [-5.94, 3.05, 22.26], [-3.83, -0.47, 22.26], [-8.57, 2.12, 23.16], [-6.23, 0.46, 23.16], [-5.15, -1.29, 23.96], [-7.4, 1.29, 24.34], [-3.68, 0.02, 25.03], [-6.1, 2.56, 25.03], [-6.31, -0.05, 25.85], [-8.47, 2.62, 25.86], [-2.65, -1.28, 26.59], [-4.9, 1.3, 26.75], [-6.14, 2.8, 27.7], [-3.62, -0.17, 27.69], [-3.37, 2.39, 6.95], [-1.39, 0.19, 6.95], [-4.63, 3.87, 7.91], [-2.38, 1.29, 8.04], [-13.75, 0.05, 8.8], [-11.62, -2.63, 8.8], [-1.33, -0.03, 9.61], [-3.42, 2.61, 9.61], [-12.68, -1.29, 10.3], [-10.44, -3.87, 10.66], [-11.52, -2.13, 11.49], [-13.85, -0.46, 11.48], [-3.57, 2.11, 12.37], [-1.19, 0.47, 12.37], [-4.62, 3.87, 13.18], [-2.38, 1.29, 13.56], [-13.73, -0.0, 14.27], [-11.64, -2.58, 14.27], [-1.33, 0.0, 14.99], [-3.43, 2.58, 14.99], [-12.68, -1.29, 15.7], [-10.44, -3.87, 16.08], [-11.49, -2.11, 16.89], [-13.87, -0.47, 16.89], [-3.57, 2.11, 17.75], [-1.19, 0.47, 17.75], [-4.62, 3.87, 18.56], [-2.38, 1.29, 18.93], [-13.73, -0.0, 19.65], [-11.64, -2.58, 19.65], [-1.33, 0.0, 20.36], [-3.43, 2.58, 20.36], [-12.68, -1.29, 21.07], [-10.44, -3.87, 21.45], [-11.49, -2.11, 22.26], [-13.87, -0.47, 22.26], [-3.55, 2.12, 23.15], [-1.21, 0.46, 23.16], [-4.63, 3.87, 23.96], [-2.38, 1.29, 24.33], [-13.72, 0.01, 25.02], [-11.65, -2.6, 25.04], [-1.31, -0.04, 25.84], [-3.47, 2.63, 25.83], [-12.73, -1.26, 26.58], [-10.48, -3.83, 26.75], [-11.75, -2.36, 27.69], [-13.75, -0.19, 27.67], [-8.92, -2.77, 6.95], [-11.43, 0.19, 6.95], [-10.18, -1.29, 7.91], [-7.93, -3.87, 8.04], [-8.73, 0.05, 8.8], [-6.6, -2.63, 8.8], [-11.38, -0.03, 9.61], [-8.97, -2.55, 9.61], [-7.66, -1.29, 10.3], [-9.91, 1.29, 10.66], [-6.5, -2.13, 11.49], [-8.83, -0.46, 11.48], [-9.12, -3.05, 12.37], [-11.23, 0.47, 12.37], [-10.17, -1.29, 13.18], [-7.93, -3.87, 13.56], [-8.71, -0.0, 14.27], [-6.62, -2.58, 14.27], [-11.37, 0.0, 14.99], [-8.97, -2.58, 14.99], [-7.66, -1.29, 15.7], [-9.91, 1.29, 16.08], [-6.47, -2.11, 16.89], [-8.85, -0.47, 16.89], [-9.12, -3.05, 17.75], [-11.23, 0.47, 17.75], [-10.17, -1.29, 18.56], [-7.93, -3.87, 18.93], [-8.71, -0.0, 19.65], [-6.62, -2.58, 19.65], [-11.37, 0.0, 20.36], [-8.97, -2.58, 20.36], [-7.66, -1.29, 21.07], [-9.91, 1.29, 21.45], [-6.47, -2.11, 22.26], [-8.85, -0.47, 22.26], [-9.1, -3.04, 23.16], [-11.25, 0.45, 23.16], [-10.17, -1.29, 23.96], [-12.42, 1.29, 24.33], [-8.7, 0.01, 25.04], [-6.62, -2.6, 25.02], [-11.36, -0.04, 25.86], [-9.0, -2.55, 25.85], [-7.63, -1.33, 26.58], [-9.88, 1.24, 26.74], [-6.62, -2.41, 27.67], [-8.62, -0.25, 27.69], [-3.54, 3.72, 53.53], [-5.36, 4.38, 51.89], [-3.54, 3.72, 50.25], [-5.37, 4.4, 46.98], [-3.56, 3.74, 45.33], [-5.37, 4.4, 43.68], [-3.55, 3.74, 40.43], [-5.37, 4.41, 38.79], [-3.56, 3.74, 37.14], [-5.39, 4.45, 33.84], [-3.57, 3.79, 32.2], [-5.39, 4.46, 30.55], [-6.75, 3.07, 53.53], [-4.07, -1.42, 51.89], [-6.75, 3.07, 50.25], [-4.09, -1.4, 46.98], [-6.77, 3.1, 45.33], [-4.09, -1.4, 43.68], [-6.76, 3.1, 40.43], [-4.08, -1.4, 38.79], [-6.76, 3.1, 37.14], [-4.08, -1.34, 33.86], [-6.78, 3.15, 32.2], [-4.12, -1.37, 30.58], [-9.95, 2.43, 53.53], [-7.27, -2.07, 51.89], [-9.95, 2.43, 50.25], [-7.29, -2.05, 46.98], [-9.97, 2.45, 45.33], [-7.29, -2.05, 43.68], [-9.96, 2.45, 40.43], [-7.28, -2.05, 38.79], [-9.96, 2.45, 37.14], [-7.31, -1.98, 33.89], [-5.5, -2.65, 32.25], [-7.31, -1.99, 30.62], [-8.66, -3.38, 53.53], [-10.48, -2.71, 51.89], [-8.66, -3.38, 50.25], [-10.49, -2.69, 46.98], [-8.68, -3.35, 45.33], [-10.49, -2.69, 43.68], [-8.67, -3.35, 40.43], [-10.49, -2.69, 38.79], [-8.67, -3.35, 37.14], [-10.52, -2.66, 33.87], [-8.69, -3.31, 32.25], [-10.48, -2.65, 30.59], [-1.3, 1.14, 53.53], [-3.11, 1.8, 51.89], [-1.3, 1.14, 50.25], [-3.13, 1.82, 46.98], [-1.31, 1.16, 45.33], [-3.13, 1.82, 43.68], [-1.31, 1.16, 40.43], [-3.12, 1.83, 38.79], [-1.31, 1.16, 37.14], [-3.14, 1.87, 33.84], [-1.32, 1.21, 32.2], [-3.14, 1.87, 30.55], [-4.5, 0.49, 53.53], [-6.31, 1.16, 51.89], [-4.5, 0.49, 50.25], [-6.33, 1.18, 46.98], [-4.52, 0.52, 45.33], [-6.33, 1.18, 43.68], [-4.51, 0.52, 40.43], [-6.33, 1.18, 38.79], [-4.51, 0.52, 37.14], [-6.33, 1.24, 33.85], [-4.53, 0.56, 32.2], [-6.35, 1.21, 30.56], [-7.7, -0.15, 53.53], [-9.52, 0.51, 51.89], [-7.71, -0.15, 50.25], [-9.54, 0.53, 46.98], [-7.72, -0.13, 45.33], [-9.54, 0.53, 43.68], [-7.72, -0.13, 40.43], [-9.53, 0.54, 38.79], [-7.72, -0.13, 37.14], [-9.55, 0.58, 33.88], [-7.74, -0.07, 32.23], [-9.56, 0.6, 30.6], [-10.91, -0.8, 53.53], [-12.72, -0.13, 51.89], [-10.91, -0.8, 50.25], [-12.74, -0.11, 46.98], [-10.93, -0.77, 45.33], [-12.74, -0.11, 43.68], [-10.92, -0.77, 40.43], [-12.73, -0.11, 38.79], [-10.92, -0.77, 37.14], [-12.76, -0.08, 33.87], [-10.94, -0.73, 32.24], [-12.73, -0.06, 30.6]], "relaxed_positions_A": [[-8.39, 2.39, 6.95], [-6.41, 0.19, 6.95], [-5.16, -1.29, 7.91], [-7.4, 1.29, 8.04], [-3.71, 0.05, 8.8], [-6.07, 2.53, 8.8], [-6.36, -0.03, 9.61], [-8.44, 2.61, 9.61], [-7.14, 3.87, 10.3], [-4.89, 1.29, 10.66], [-5.97, 3.03, 11.49], [-3.81, -0.46, 11.48], [-8.59, 2.11, 12.37], [-6.21, 0.47, 12.37], [-5.15, -1.29, 13.18], [-7.4, 1.29, 13.56], [-3.69, -0.0, 14.27], [-6.09, 2.58, 14.27], [-6.35, 0.0, 14.99], [-8.45, 2.58, 14.99], [-2.64, -1.29, 15.7], [-4.89, 1.29, 16.08], [-5.94, 3.05, 16.89], [-3.83, -0.47, 16.89], [-8.59, 2.11, 17.75], [-6.21, 0.47, 17.75], [-5.15, -1.29, 18.56], [-7.4, 1.29, 18.93], [-3.69, -0.0, 19.65], [-6.09, 2.58, 19.65], [-6.35, 0.0, 20.36], [-8.45, 2.58, 20.36], [-2.64, -1.29, 21.07], [-4.89, 1.29, 21.45], [-5.94, 3.05, 22.26], [-3.83, -0.47, 22.26], [-8.58, 2.13, 23.13], [-6.22, 0.45, 23.13], [-5.15, -1.29, 23.95], [-7.4, 1.29, 24.3], [-3.69, 0.02, 24.98], [-6.09, 2.56, 24.99], [-6.31, -0.05, 25.8], [-8.48, 2.62, 25.81], [-2.65, -1.28, 26.55], [-4.89, 1.3, 26.68], [-6.13, 2.79, 27.63], [-3.63, -0.15, 27.62], [-3.37, 2.39, 6.95], [-1.39, 0.19, 6.95], [-4.63, 3.87, 7.91], [-2.38, 1.29, 8.04], [-13.75, 0.05, 8.8], [-11.62, -2.63, 8.8], [-1.33, -0.03, 9.61], [-3.42, 2.61, 9.61], [-12.68, -1.29, 10.3], [-10.44, -3.87, 10.66], [-11.52, -2.13, 11.49], [-13.85, -0.46, 11.48], [-3.57, 2.11, 12.37], [-1.19, 0.47, 12.37], [-4.62, 3.87, 13.18], [-2.38, 1.29, 13.56], [-13.73, -0.0, 14.27], [-11.64, -2.58, 14.27], [-1.33, 0.0, 14.99], [-3.43, 2.58, 14.99], [-12.68, -1.29, 15.7], [-10.44, -3.87, 16.08], [-11.49, -2.11, 16.89], [-13.87, -0.47, 16.89], [-3.57, 2.11, 17.75], [-1.19, 0.47, 17.75], [-4.62, 3.87, 18.56], [-2.38, 1.29, 18.93], [-13.73, -0.0, 19.65], [-11.64, -2.58, 19.65], [-1.33, 0.0, 20.36], [-3.43, 2.58, 20.36], [-12.68, -1.29, 21.07], [-10.44, -3.87, 21.45], [-11.49, -2.11, 22.26], [-13.87, -0.47, 22.26], [-3.56, 2.13, 23.12], [-1.2, 0.46, 23.13], [-4.63, 3.87, 23.94], [-2.38, 1.29, 24.29], [-13.73, 0.02, 24.98], [-11.64, -2.6, 24.99], [-1.3, -0.04, 25.79], [-3.47, 2.63, 25.78], [-12.72, -1.27, 26.54], [-10.47, -3.85, 26.67], [-11.73, -2.39, 27.63], [-13.73, -0.18, 27.61], [-8.92, -2.77, 6.95], [-11.43, 0.19, 6.95], [-10.18, -1.29, 7.91], [-7.93, -3.87, 8.04], [-8.73, 0.05, 8.8], [-6.6, -2.63, 8.8], [-11.38, -0.03, 9.61], [-8.97, -2.55, 9.61], [-7.66, -1.29, 10.3], [-9.91, 1.29, 10.66], [-6.5, -2.13, 11.49], [-8.83, -0.46, 11.48], [-9.12, -3.05, 12.37], [-11.23, 0.47, 12.37], [-10.17, -1.29, 13.18], [-7.93, -3.87, 13.56], [-8.71, -0.0, 14.27], [-6.62, -2.58, 14.27], [-11.37, 0.0, 14.99], [-8.97, -2.58, 14.99], [-7.66, -1.29, 15.7], [-9.91, 1.29, 16.08], [-6.47, -2.11, 16.89], [-8.85, -0.47, 16.89], [-9.12, -3.05, 17.75], [-11.23, 0.47, 17.75], [-10.17, -1.29, 18.56], [-7.93, -3.87, 18.93], [-8.71, -0.0, 19.65], [-6.62, -2.58, 19.65], [-11.37, 0.0, 20.36], [-8.97, -2.58, 20.36], [-7.66, -1.29, 21.07], [-9.91, 1.29, 21.45], [-6.47, -2.11, 22.26], [-8.85, -0.47, 22.26], [-9.11, -3.03, 23.13], [-11.23, 0.45, 23.13], [-10.17, -1.29, 23.95], [-12.42, 1.29, 24.3], [-8.71, 0.02, 25.0], [-6.61, -2.6, 24.98], [-11.35, -0.04, 25.81], [-9.0, -2.55, 25.8], [-7.63, -1.32, 26.54], [-9.88, 1.25, 26.68], [-6.62, -2.43, 27.61], [-8.62, -0.22, 27.63], [-3.56, 3.72, 53.49], [-5.38, 4.38, 51.85], [-3.57, 3.72, 50.21], [-5.4, 4.4, 46.94], [-3.58, 3.74, 45.29], [-5.4, 4.4, 43.64], [-3.58, 3.74, 40.39], [-5.39, 4.41, 38.75], [-3.58, 3.74, 37.1], [-5.39, 4.45, 33.83], [-3.57, 3.79, 32.2], [-5.38, 4.46, 30.55], [-6.77, 3.07, 53.49], [-4.09, -1.42, 51.85], [-6.77, 3.07, 50.21], [-4.11, -1.4, 46.94], [-6.79, 3.1, 45.29], [-4.11, -1.4, 43.64], [-6.78, 3.1, 40.39], [-4.1, -1.4, 38.75], [-6.78, 3.1, 37.1], [-4.08, -1.34, 33.85], [-6.78, 3.14, 32.19], [-4.11, -1.37, 30.57], [-9.97, 2.43, 53.49], [-7.3, -2.07, 51.85], [-9.98, 2.43, 50.21], [-7.31, -2.05, 46.94], [-9.99, 2.45, 45.29], [-7.31, -2.05, 43.64], [-9.99, 2.45, 40.39], [-7.31, -2.05, 38.75], [-9.99, 2.45, 37.1], [-7.31, -1.98, 33.89], [-5.5, -2.65, 32.24], [-7.31, -1.99, 30.61], [-8.68, -3.38, 53.49], [-10.5, -2.71, 51.85], [-8.69, -3.38, 50.21], [-10.52, -2.69, 46.94], [-8.7, -3.35, 45.29], [-10.52, -2.69, 43.64], [-8.7, -3.35, 40.39], [-10.51, -2.69, 38.75], [-8.7, -3.35, 37.1], [-10.52, -2.66, 33.87], [-8.69, -3.31, 32.25], [-10.48, -2.64, 30.58], [-1.32, 1.14, 53.49], [-3.13, 1.8, 51.85], [-1.32, 1.14, 50.21], [-3.15, 1.82, 46.94], [-1.34, 1.16, 45.29], [-3.15, 1.82, 43.64], [-1.33, 1.16, 40.39], [-3.15, 1.83, 38.75], [-1.33, 1.16, 37.1], [-3.14, 1.87, 33.83], [-1.33, 1.21, 32.2], [-3.14, 1.88, 30.55], [-4.52, 0.49, 53.49], [-6.34, 1.16, 51.85], [-4.53, 0.49, 50.21], [-6.35, 1.18, 46.94], [-4.54, 0.52, 45.29], [-6.36, 1.18, 43.64], [-4.54, 0.52, 40.39], [-6.35, 1.18, 38.75], [-4.54, 0.52, 37.1], [-6.33, 1.24, 33.84], [-4.53, 0.56, 32.19], [-6.35, 1.21, 30.56], [-7.73, -0.15, 53.49], [-9.54, 0.51, 51.85], [-7.73, -0.15, 50.21], [-9.56, 0.53, 46.94], [-7.75, -0.13, 45.29], [-9.56, 0.53, 43.64], [-7.74, -0.13, 40.39], [-9.55, 0.54, 38.75], [-7.74, -0.13, 37.1], [-9.55, 0.59, 33.88], [-7.74, -0.07, 32.23], [-9.56, 0.6, 30.6], [-10.93, -0.8, 53.49], [-12.75, -0.13, 51.85], [-10.93, -0.8, 50.21], [-12.76, -0.11, 46.94], [-10.95, -0.77, 45.29], [-12.76, -0.11, 43.64], [-10.94, -0.77, 40.39], [-12.76, -0.11, 38.75], [-10.94, -0.77, 37.1], [-12.76, -0.08, 33.87], [-10.94, -0.73, 32.23], [-12.73, -0.05, 30.59]], "largest_force_eV_per_A": 0.066}, "run_times": ["structure search with the learned potential PET-MAD and D3 (240 atoms): 316 s on 16 vCPUs (Intel Xeon).", "r²SCAN+rVV10 potentials and edges of a bulk crystal in our DFT code (12 atoms): 5 s on 16 vCPUs (AMD EPYC).", "HSE06 band edges of a bulk crystal in our DFT code (12 atoms): 39 s on 16 vCPUs (AMD EPYC).", "r²SCAN+rVV10 potentials and edges of a bulk crystal in our DFT code (6 atoms): 5 s on 16 vCPUs (AMD EPYC).", "HSE06 band edges of a bulk crystal in our DFT code (6 atoms): 9 s on 16 vCPUs (AMD EPYC).", "r²SCAN+rVV10 relaxation of a slab in our DFT code (240 atoms): 2,081 s on 60 vCPUs (Intel Xeon).", "r²SCAN+rVV10 single point of a slab in our DFT code (240 atoms): 610 s on 60 vCPUs (Intel Xeon).", "r²SCAN+rVV10 relaxation of a slab in our DFT code (144 atoms): 1,217 s on 16 vCPUs (Intel Xeon).", "r²SCAN+rVV10 single point of a slab in our DFT code (144 atoms): 305 s on 16 vCPUs (AMD EPYC).", "r²SCAN+rVV10 relaxation of a slab in our DFT code (96 atoms): 65 s on 16 vCPUs (AMD EPYC).", "r²SCAN+rVV10 single point of a slab in our DFT code (96 atoms): 31 s on 16 vCPUs (AMD EPYC)."]}